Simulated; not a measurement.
{"formula": "K2RhH2F8", "space_group": "P2_1/c", "property": "magnetic ground state among collinear orders", "method": {"name": "r²SCAN", "program": "dft", "known_error": "On insulators without a U in our tests, it told rightly whether a magnet has a net moment or is an antiferromagnet in 124 of 135, missed measured ordered moments by 0.4 μB on average, and gave an order to 9 of 22 that really have none. Its competing phases and elements may have used any of our builds. Put on one zero, their energies agreed within 0.13 meV per atom in nine of ten, but about one magnetic run in fifty ended in another state."}, "notes": ["The moments are spins alone, and a site's is that within a sphere whose radius is about 0.4 of its atom's shortest bond. That holds only a third to three quarters of a 4d or 5d ion's spin.", "A label such as F2 counts that element's sites, in the structure's order."], "caution": "Some of these results are doubtful; see the notes after them.", "values": {"magnetic_order": "ferromagnetic", "kind_of_order_is_decided_in_this_method": false, "net_moment_μB_per_formula_unit": 1.0, "magnetisation_T": 0.064, "site_moments_μB": {"Rh": 0.57, "F2": 0.06, "F3": 0.07}, "list_of_orders": [{"order": "parallel spins", "energy_meV_per_magnetic_atom": 0}, {"order": "spins opposed in all of the Rh–Rh pairs at 5.29 Å and none at 5.86 Å", "energy_meV_per_magnetic_atom": 0.0}, {"order": "spins opposed in none of the Rh–Rh pairs at 5.29 Å and half at 5.86 Å", "energy_meV_per_magnetic_atom": 0.0}, {"order": "spins opposed in all of the Rh–Rh pairs at 5.29 Å and half at 5.86 Å", "energy_meV_per_magnetic_atom": 0.1}]}, "structure": {"cell": {"a": 5.293, "b": 8.042, "c": 8.538, "beta": 92.15}, "sites": [["K", "4e", 0.4232, 0.1851, 0.709], ["Rh", "2a", 0, 0, 0], ["H", "4e", 0.1405, 0.6664, 0.0545], ["F", "4e", 0.0918, 0.2336, 0.9627], ["F", "4e", 0.1766, 0.0057, 0.1977], ["F", "4e", 0.2974, 0.5685, 0.4022], ["F", "4e", 0.303, 0.6108, 0.0631]], "relaxed_in": "r²SCAN", "starting_structure": "a guess, made by putting other elements into another crystal's structure, and relaxing or resizing it with learned potentials"}, "ground_state": {"method": "r²SCAN", "program": "dft", "energy_above_hull_meV_per_atom": 0}, "notes_on_the_results": {"notes": ["By their coarse meshes of k-points, the list's energies can be several meV off.", "The lowest orders that were compared lie within 1 meV per magnetic atom of each other, so in this method the crystal would order only below about 10 K, if at all, unless other pairs of spins couple more strongly.", "The magnetic order is undecided, since the lowest states are too close to rank with confidence. One of them has opposed spins and no net moment, and the values are for another.", "This is the lowest state found from seven collinear starts. The list's distances and energies, per Rh, are from rougher runs with fewer k-points, on the structure relaxed from parallel spins. The gap depends on the order: in r²SCAN and on the same k-points, another state, with opposed spins and no net moment, has a gap that is 0.07 eV wider. The list leaves out further states, from +0.1 up.", "Without a U, the gap in r²SCAN of a compound with moments on an open d shell can be several times too narrow.", "The ground state leaves out spin–orbit coupling, which is strong on Rh, and can change or remove the moments, and with them the order and any gap."]}}